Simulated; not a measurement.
{"property": "local vibrational modes of a defect", "host": "β-Ga₂O₃", "formula": "Ga2O3", "defect": "Li on a site of Ga paired with N on a site of O", "symbol": "Li_Ga–N_O", "charge": "+1", "space_group_of_the_host": "C2/m", "series": ["Local modes of N on a site of O paired with another defect, in β-Ga₂O₃", "Local modes of Li_Ga–N_O in β-Ga₂O₃, by charge", "Local modes of Li_Ga–N_O(+1) across hosts"], "method": "Every value is calculated by DFT, and not measured, in the plane-wave PAW program VASP 6.6.1, and is in the meta-GGA r²SCAN unless it's under another method's name. The cell has 80 sites, on the lattice of r²SCAN in our DFT code, with one mean-value k-point, a cutoff of 500 eV and the PAW files Ga_d_GW, Li_sv_GW, N_GW_new and O_GW_new. Its charge has a uniform background, and its forces no correction for that. Each run began with a rough one in PBEsol, from neutral atoms, whose mismatch in charge can set off a BRMIX warning there. The form and spin that it starts from were the lowest at this charge in HSE06, in a search of many sites, shapes and spins in our DFT code, on an earlier build, in which this charge is stable for some Fermi levels. That leaves out states whose carrier spreads into the host's bands. Such a search misses a lower form in about 4% of cases. r²SCAN relaxed that start, and moved each light atom (N#2 and Li#1) by ±0.02 Å along three axes. The other force constants began as the perfect supercell's in r²SCAN, with guessed springs for new bonds. Those that a local mode needs were then calculated, by further moves along it, until at least 95% of it lay along calculated moves. That analysis is by our own code. To compare methods, the screened hybrid HSE06 and the GGAs PBEsol and RPBE were each set to relax the defect in that cell, and to move it there along the highest of those modes, up to three (only the highest of a degenerate set), allowing for a small change in their shape. All keep that one lattice. Each method's own would change its values. There is no dispersion term, spin–orbit coupling, temperature or zero-point expansion of the lattice.", "lab_check": "For modes of heavier atoms, r²SCAN passed a check against 45 measured lines in semiconductors, with none in an oxide. It found no mode for one. Its harmonic values of the rest were 2.0% off on average and 9% at worst, and its changes between defects in one host were 8% off, with the right sign in 269 of the 270 that were over 3%. HSE06 was about 2% off, and PBEsol and RPBE 3 to 4% too low. Over both H and heavier atoms, 45 isotope shifts were 4.6% off. Most of the measured lines were read in abstracts, reviews and tables, and no mode in a gap of the host's bands was among them.", "known_error": "In 95 defects in oxides, nitrides and other crystals with wide gaps, a cell of about twice this size changed local modes by 0.5% on average and 2.6% at most, but for one that relaxed otherwise. A 2×2×2 k-mesh changed those of about 120 defects by 0.2% on average and 3% at most. Harder PAW files at 950 eV changed 115 defects' modes by 0.5% on average and 7% at most. Moving every atom changed three defects' by at most 0.2%. A mode near a band's edge can count as local in one cell and not in another, and one can be missed if it's weakly localised, above all in a gap, or if it lies mostly on a displaced neighbour. Under 1,000 cm⁻¹ HSE06's values, which come from its forces, are now and then rough. ", "definitions": "A local mode here lies outside the perfect crystal's phonon bands (over 1% above their top, or in a gap and 2.5% clear of them), and has at least 30% of its kinetic energy on the light atoms and their neighbours. The defect's other atoms may have modes of their own, which are given apart, and only where they were calculated and lie over 2% above the bands. The point group is that of the atoms within about 3 Å of the defect, to 0.05 Å. Modes that it makes degenerate are given as one, at their mean, since the cell's shape and its k-points can split them, and can lower the point group too. Wavenumbers are harmonic unless they're called anharmonic, and are for each element's commonest isotope. Whether a mode shows in infrared absorption or Raman scattering isn't calculated. A light atom's force constants and own wavenumbers are with every other atom held, along its three principal axes, and aren't lines of a spectrum. Its quartiles are those of the wavenumbers among which its kinetic energy along that axis is shared once all atoms move. Inside the host's bands these are rough, since they rest mostly on the perfect crystal's force constants, and are no sharp lines. A small v is a vacancy.", "structure_in_r²SCAN": {"shape": "One Li lies between the sites, with 4 O at 1.78 to 2.33 Å, 1 N at 2.38 Å and 1 Ga at 2.61 Å. One N lies 0.93 Å from a 3-fold site of O, with 1 O at 1.28 Å, 1 Ga at 2.20 Å and 1 Li at 2.38 Å. A 4-fold site of Ga is empty, 1.14 Å from the Li and 1.28 Å from the N. Those two atoms are 2.38 Å apart. Of the host's other atoms, these have drawn apart: Ga–O from 1.94 to 2.79 Å.", "point_group": "C1", "atoms_Å": {"Li#1": "0.000 0.000 0.000", "N#2": "0.422 -0.754 2.215", "O#3": "-0.143 -1.426 1.287", "O#4": "-0.768 1.366 0.841", "O#5": "1.752 -0.168 -0.382", "Ga#6": "0.384 -1.831 4.135", "O#7": "-0.110 1.266 -1.949", "Ga#8": "-1.171 -0.203 -2.325"}, "largest_force_left_eV/Å": 0.01}, "electrons_in_r²SCAN": {"net_spin_μB": 2, "moments_in_the_atoms'_spheres_μB": {"N#2": 1.07, "O#3": 0.33}, "least_gap_within_one_spin_at_the_k_point_eV": 2.42, "energies_of_other_net_spins_above_it_unrelaxed_eV": {"0 μB, with every electron paired (opposed spins weren't tried, and may lie lower)": 0.94, "4 μB": 3.78}}, "top_of_the_host's_phonon_bands_in_r²SCAN": "809 cm⁻¹, from the force constants of a perfect cell of 170 sites. Those lack the long-range field of the longest longitudinal optical waves, which may lie higher, or in a gap. Without that field a gap among the optical bands can also close, and a mode in it then isn't listed.", "local_modes": [{"r²SCAN_wavenumber_cm⁻¹": 1316, "degeneracy": 1, "lies": "63% above the host's phonon bands", "motion": "It mainly stretches O#3–N#2.", "shares_of_its_kinetic_energy": {"N#2": 0.56, "O#3": 0.44}, "moves_for_a_longest_of_1": {"N#2": "0.43 0.50 0.75", "O#3": "-0.36 -0.43 -0.60"}, "changes_of_bonds_with_those_moves": {"N#2–O#3": 1.82, "N#2–Ga#6": -0.41, "Li#1–N#2": 0.64}, "isotopes_in_r²SCAN": [{"change": "¹⁵N in place of ¹⁴N at N#2", "wavenumber_cm⁻¹": 1291, "shift_cm⁻¹": -24.8}, {"change": "¹⁸O in place of ¹⁶O at O#3", "wavenumber_cm⁻¹": 1284, "shift_cm⁻¹": -32.3}], "by_method_cm⁻¹": {"r²SCAN": 1316, "HSE06": 1425, "PBEsol": 1342, "RPBE": 1282}, "methods'_range_as_%_of_their_mean": 10.6}], "light_atoms_in_r²SCAN": [{"atom": "N#2", "neighbours_Å": {"O#3": 1.278, "Ga#6": 2.201, "Li#1": 2.378}, "principal_axes": [{"axis": "-0.42 -0.51 -0.75", "force_constant_eV/Å²": 50.9, "own_wavenumber_cm⁻¹": 994, "quartiles_cm⁻¹": [150, 1320, 1320]}, {"axis": "-0.13 -0.78 0.61", "force_constant_eV/Å²": 6.57, "own_wavenumber_cm⁻¹": 357, "quartiles_cm⁻¹": [330, 360, 370]}, {"axis": "-0.90 0.35 0.26", "force_constant_eV/Å²": 3.28, "own_wavenumber_cm⁻¹": 253, "quartiles_cm⁻¹": [200, 250, 280]}]}, {"atom": "Li#1", "neighbours_Å": {"O#4": 1.778, "O#5": 1.801, "O#3": 1.926, "O#7": 2.327, "N#2": 2.378, "Ga#8": 2.611}, "principal_axes": [{"axis": "-0.77 0.47 0.43", "force_constant_eV/Å²": 11.3, "own_wavenumber_cm⁻¹": 663, "quartiles_cm⁻¹": [480, 720, 770]}, {"axis": "-0.35 -0.88 0.33", "force_constant_eV/Å²": 5.16, "own_wavenumber_cm⁻¹": 447, "quartiles_cm⁻¹": [360, 420, 520]}, {"axis": "0.53 0.11 0.84", "force_constant_eV/Å²": 3.49, "own_wavenumber_cm⁻¹": 368, "quartiles_cm⁻¹": [300, 350, 400]}]}], "bonds_by_method_Å": {"N#2–O#3": {"r²SCAN": 1.278, "HSE06": 1.26, "PBEsol": 1.27, "RPBE": 1.285}, "mean from Li#1 to O#4 and O#5": {"r²SCAN": 1.789, "HSE06": 1.784, "PBEsol": 1.794, "RPBE": 1.8}}, "host_crystal": {"primitive_cell_Å": ["0.0000 3.0398 0.0000", "-1.3888 0.0000 5.6410", "6.1283 -1.5199 0.0022"], "supercell_matrices": {"80 sites": [[-1, 1, -1], [2, 0, -1], [-3, -1, -1]]}}, "run_times": ["r²SCAN relaxation, force constants and local modes, in VASP, in the small cell (80 atoms): 11,758 s on 16 vCPUs (Intel Xeon).", "HSE06 relaxation and displacements, in VASP, in the small cell (80 atoms): 7,359 s on 32 vCPUs (AMD EPYC).", "PBEsol relaxation and displacements, in VASP, in the small cell (80 atoms): 1,715 s on 16 vCPUs (Intel Xeon).", "RPBE relaxation and displacements, in VASP, in the small cell (80 atoms): 1,691 s on 16 vCPUs (Intel Xeon).", "r²SCAN single point at another spin, in VASP, in the small cell, 2 runs (80 atoms): 185 to 396 s each on 16 vCPUs (AMD EPYC, Intel Xeon)."]}